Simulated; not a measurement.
{"series": "Pairs of Al on a site of Zn with a defect on a site of Zn in zinc-blende ZnS, at the charge 0", "what_changes": "the partner", "about": "These values are gathered from the members' own records, and the series may have further members that aren't given here. A pair of members is compared in the methods that have both. The methods disagree on it if two put it in opposite orders, each by more than any stated margin, and it's otherwise too close to tell if one is within that margin. Signs are counted likewise. A percentage is null where the mean size is within the margin. Agreement between methods doesn't show that they're right.", "quantities": [{"quantity": "the relaxation volume, in Å³", "methods_and_checks": ["Plane-wave PAW DFT, from supercells' stresses, with each method on its own lattice. Against measurements, and as a share of their mean size, HSE06 missed the volumes of 12 dopants in Si, Ge, GaAs and diamond by 20% on average, the pressure shifts of 16 levels in Si, Ge, GaAs and InP by 19%, and the traceless dipoles of 6 defects in Si and diamond by 26%, with every clear sign right. Most of those levels' shifts are largely the band's own. No other host was checked, and so no oxide or nitride."], "members": [{"member": "Ag on a site of Zn", "HSE06": 7.2, "DD-r²SCAN": 7.6, "r²SCAN": 7.9}, {"member": "Al on a site of Zn", "HSE06": 0.8, "DD-r²SCAN": 0.8, "r²SCAN": 1.4}, {"member": "Na on a site of Zn", "HSE06": 11.9, "DD-r²SCAN": 12.0, "r²SCAN": 12.6}], "agreement": {"margin": 0.7, "all methods": {"on_each_member's_sign": {"agree": 3, "disagree": 0}, "on_each_pair's_order": {"agree": 3, "disagree": 0}}, "DD-r²SCAN against HSE06": {"on_each_member's_sign": {"agree": 3, "disagree": 0}, "on_each_pair's_order": {"agree": 3, "disagree": 0}, "mean_difference": 0.167, "mean_absolute_difference_as_percent_of_the_mean_size": 2.5, "mean_absolute_difference_in_changes_between_members_as_percent_of_their_mean_size": 3.6}, "r²SCAN against HSE06": {"on_each_member's_sign": {"agree": 3, "disagree": 0}, "on_each_pair's_order": {"agree": 3, "disagree": 0}, "mean_difference": 0.667, "mean_absolute_difference_as_percent_of_the_mean_size": 10.1, "mean_absolute_difference_in_changes_between_members_as_percent_of_their_mean_size": 0.9}}}]}